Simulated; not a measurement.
{"series": "Adsorption of SiH2(NEt2)2 on bixbyite Y₂O₃(111)", "what_changes": "how the surface is ended", "about": "These values are gathered from the members' own records, and the series may have further members that aren't given here. A pair of members is compared in the methods that have both. The methods disagree on it if two put it in opposite orders, each by more than any stated margin, and it's otherwise too close to tell if one is within that margin. Signs are counted likewise. A percentage is null where the mean size is within the margin. Agreement between methods doesn't show that they're right.", "quantities": [{"quantity": "adsorption energy, in eV", "methods_and_checks": ["Plane-wave PAW DFT, with one adsorbate in a periodic slab's cell. A learned potential proposed the poses, r²SCAN+rVV10 relaxed the best, and the other functionals took its lowest structure, which they relaxed again on metals and left as it was elsewhere, so another form may be lower in them. Each value is for the lowest structure found in which the adsorbate stays whole, counted from the clean slab and the free adsorbate, and is negative for binding. A member that reacted in every start, or in effect in its lowest structure, is missing. Reactions weren't searched for and no barrier was calculated, so a member with no remark on a lower product may be only metastable too. Members can also differ in their cell, as each one's coverage shows, and unlike surfaces in their slab's thickness and in how fully they're ended."], "members": [{"member": "bare bixbyite Y₂O₃(111)", "note": "0.5 per nm²; Si bonded to the surface's O at 1.72 Å; its class is unchecked against measurements", "r²SCAN+rVV10": -2.38, "rev-vdW-DF2": -1.96, "RPBE-D3": -1.95, "HSE06-D3": -2.7, "ωB97M-V": -2.49}, {"member": "fluorinated bixbyite Y₂O₃(111), with 3.1 bridging F per nm²", "note": "0.5 per nm²; Si bonded to the surface's O at 1.73 Å; its class is unchecked against measurements", "r²SCAN+rVV10": -2.03, "rev-vdW-DF2": -1.58, "RPBE-D3": -1.53, "HSE06-D3": -2.34, "ωB97M-V": -2.11}, {"member": "hydroxylated bixbyite Y₂O₃(111), with 3.1 bridging OH per nm²", "note": "0.5 per nm²; Si bonded to the surface's O at 1.70 Å; its class is unchecked against measurements", "r²SCAN+rVV10": -2.08, "rev-vdW-DF2": -1.63, "RPBE-D3": -1.64, "HSE06-D3": -2.4, "ωB97M-V": -2.15}], "agreement": {"margin": 0.05, "all methods": {"on_each_member's_sign": {"agree": 3, "disagree": 0}, "on_each_pair's_order": {"agree": 2, "disagree": 0, "too_close_to_tell": 1}}, "rev-vdW-DF2 against r²SCAN+rVV10": {"on_each_member's_sign": {"agree": 3, "disagree": 0}, "on_each_pair's_order": {"agree": 2, "disagree": 0, "too_close_to_tell": 1}, "mean_difference": 0.44, "mean_absolute_difference_as_percent_of_the_mean_size": 20.3, "mean_absolute_difference_in_changes_between_members_as_percent_of_their_mean_size": 8.6}, "RPBE-D3 against r²SCAN+rVV10": {"on_each_member's_sign": {"agree": 3, "disagree": 0}, "on_each_pair's_order": {"agree": 2, "disagree": 0, "too_close_to_tell": 1}, "mean_difference": 0.457, "mean_absolute_difference_as_percent_of_the_mean_size": 21.1, "mean_absolute_difference_in_changes_between_members_as_percent_of_their_mean_size": 20.0}, "HSE06-D3 against r²SCAN+rVV10": {"on_each_member's_sign": {"agree": 3, "disagree": 0}, "on_each_pair's_order": {"agree": 2, "disagree": 0, "too_close_to_tell": 1}, "mean_difference": -0.317, "mean_absolute_difference_as_percent_of_the_mean_size": 14.6, "mean_absolute_difference_in_changes_between_members_as_percent_of_their_mean_size": 2.9}, "ωB97M-V against r²SCAN+rVV10": {"on_each_member's_sign": {"agree": 3, "disagree": 0}, "on_each_pair's_order": {"agree": 2, "disagree": 0, "too_close_to_tell": 1}, "mean_difference": -0.0867, "mean_absolute_difference_as_percent_of_the_mean_size": 4.0, "mean_absolute_difference_in_changes_between_members_as_percent_of_their_mean_size": 11.4}}}]}